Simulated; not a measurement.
{"series": "Pairs of Cl on a site of O with a defect on a site of Al in α-Al2O3, at the charge +2", "what_changes": "the partner", "about": "These values are gathered from the members' own records, and the series may have further members that aren't given here. A pair of members is compared in the methods that have both. The methods disagree on it if two put it in opposite orders, each by more than any stated margin, and it's otherwise too close to tell if one is within that margin. Signs are counted likewise. A percentage is null where the mean size is within the margin. Agreement between methods doesn't show that they're right.", "quantities": [{"quantity": "the relaxation volume with the Fermi level tied to the conduction band's edge, in Å³", "methods_and_checks": ["Plane-wave PAW DFT, from supercells' stresses, with each method on its own lattice. Against measurements, and as a share of their mean size, HSE06 missed the volumes of 12 dopants in Si, Ge, GaAs and diamond by 20% on average, the pressure shifts of 16 levels in Si, Ge, GaAs and InP by 19%, and the traceless dipoles of 6 defects in Si and diamond by 26%, with every clear sign right. Most of those levels' shifts are largely the band's own. No other host was checked, and so no oxide or nitride."], "members": [{"member": "C on a site of Al", "HSE06": 31.2, "DD-r²SCAN": 30.3, "r²SCAN": 30.8}, {"member": "Ca on a site of Al", "HSE06": 40.8, "DD-r²SCAN": 40.2, "r²SCAN": 40.2}, {"member": "Ga on a site of Al", "HSE06": 33.3, "DD-r²SCAN": 32.7, "r²SCAN": 32.5}, {"member": "Hf on a site of Al", "note": "In the search this pair lay above its separated parts at every Fermi level, so it isn't bound, and would last only while they can't move.", "HSE06": 37.8, "DD-r²SCAN": 37.2, "r²SCAN": 37.5}, {"member": "Si on a site of Al", "note": "In the search this pair lay above its separated parts at every Fermi level, so it isn't bound, and would last only while they can't move.", "HSE06": 26.7, "DD-r²SCAN": 26.2, "r²SCAN": 26.6}, {"member": "Y on a site of Al", "HSE06": 41.1, "DD-r²SCAN": 40.8, "r²SCAN": 40.8}, {"member": "Zr on a site of Al", "note": "In the search this pair lay above its separated parts at every Fermi level, so it isn't bound, and would last only while they can't move.", "HSE06": 37.6, "DD-r²SCAN": 37.0, "r²SCAN": 37.4}], "agreement": {"margin": 0.7, "all methods": {"on_each_member's_sign": {"agree": 7, "disagree": 0}, "on_each_pair's_order": {"agree": 19, "disagree": 0, "too_close_to_tell": 2}}, "DD-r²SCAN against HSE06": {"on_each_member's_sign": {"agree": 7, "disagree": 0}, "on_each_pair's_order": {"agree": 19, "disagree": 0, "too_close_to_tell": 2}, "mean_difference": -0.586, "mean_absolute_difference_as_percent_of_the_mean_size": 1.6, "mean_absolute_difference_in_changes_between_members_as_percent_of_their_mean_size": 3.0}, "r²SCAN against HSE06": {"on_each_member's_sign": {"agree": 7, "disagree": 0}, "on_each_pair's_order": {"agree": 19, "disagree": 0, "too_close_to_tell": 2}, "mean_difference": -0.386, "mean_absolute_difference_as_percent_of_the_mean_size": 1.1, "mean_absolute_difference_in_changes_between_members_as_percent_of_their_mean_size": 4.5}}}]}